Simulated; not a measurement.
{"property": "binding of a point defect to a dislocation", "host": "Ta", "host_structure": "bcc", "dislocation": "1/2⟨111⟩ 71° mixed dislocation", "burgers_vector": "1/2⟨111⟩, 2.84 Å long", "line": "⟨111⟩", "glide_plane": "{110}", "defect": "Co in place of Ta", "series": ["Substitutes for Ta, and its vacancy, at the 1/2⟨111⟩ 71° mixed dislocation in Ta, by defect", "Co in place of Ta at the dislocations of Ta, by dislocation", "Substitutional Co at the 1/2⟨111⟩ 71° mixed dislocation in bcc elements, by host"], "definition": "The defect's energy in the perfect crystal less that at its best place found at the core, each over the same cell without it, so that a positive value means attraction. The defect is defined by the atoms added and removed, and may take any shape.", "cell": "A periodic cell of 414 atoms, 8.5 Å long along the line, has two straight dislocations of opposite sign. Each lies 19 Å from the nearest other, and the cell was strained to cancel its mean normal stresses across the line, which leaves shear stresses of up to 0.2 GPa. One dislocation takes the defect.", "method": "Plane-wave PAW DFT in our DFT code, at 0 K, with no vibrations or spin–orbit coupling. Every run has a cutoff of 330 eV (the middle of its fade, and below the program's default for many elements), with our DFT code's larger frozen core for Ta, and Gaussian smearing of 0.25 eV. PBEsol relaxed the structures, at its own lattice. The values in r²SCAN and RPBE are single points on those, scaled to each one's own volume. Each supercell's energy follows our DFT code's search for lower electronic states, magnetic ones included. The reference is a perfect supercell of 216 atoms with the same length along the line. Forces are under 0.02 eV/Å, with the atoms over 11 Å across the line from the defect held, on a 1×1×2 k-mesh that is shifted by a quarter step. Half-shifted meshes of 2×2×7 and 3×3×7 in the two cells, run from the same moments with no new search, change PBEsol's binding by +0.00 eV, which is added to each method's value. They also decide between places within 0.08 eV.", "search": "At the core the learned potential PET-OMat made 33 relaxations, from unlike sites and from random leaps. DFT relaxed 5 structures: the lowest of those and some sites picked for their strain or bonding. The perfect crystal was searched likewise, with 1 in DFT.", "known_errors": "This kind of calculation narrowly missed its check against measurements. r²SCAN gave 9 of 13 bindings within a factor of 1.5 (median error 18%), while H in Al, N in Fe, O in Ta and Ag in Al were 36 to 70% too weak. Differences between like cases had 13 of 16 signs right, but a median error of 53%, where 50% was allowed. That covers only the hosts Al, Fe, Ni, Cu, Ag, Ta and W. In a test with embedded-atom potentials, this cell bound a vacancy 14% more strongly in W and 15% more strongly in Fe than a cell over twice as wide. In 5 DFT repeats, a line at least half as long again changed the binding by 0.015 eV (3%) on average. In 11 random cases, a search twice as wide and from another seed changed none by over 0.03 eV (3%). On nine bindings in Al, Cu, Mo and W, eight of them in smaller cells, r²SCAN in VASP differed by 0.012 eV (2%) on average, and by at most 0.035 eV (9%). On 27 in Al, Nb and Ta it differed by 0.029 eV (4%) on average, and most for Fe, whose moments differed too: by 0.12 eV (14%) in Ta, and by 0.23 eV in Nb, where our DFT code found no binding. In 58 tests of r²SCAN, PBEsol and RPBE on small cells, these settings gave forces within 0.5% of those at 600 eV with the default cores.", "binding_energy_eV": {"PBEsol": 0.99, "r²SCAN": 0.91, "RPBE": 0.95}, "agreement": "All find attraction. They span 0.08 eV, or 8% of their mean size.", "by_place": {"about": "PBEsol's binding at each unlike place that it relaxed, on the relaxations' mesh, plus the finer meshes' change of the best place's binding. So the other rows can be 0.1 eV off.", "columns": ["x from the core's middle (Å)", "y", "the clean site's volume (% over the crystal's)", "nearest atoms", "binding (eV)"], "rows": [[-1.2, -0.8, -4.4, "9 Ta at 2.43–3.02 Å", 0.99], [1.3, -0.8, -4.3, "9 Ta at 2.43–3.02 Å", 0.99], [-3.8, -0.7, -1.4, "7 Ta at 2.44–2.84 Å", 0.56], [-2.6, -12.3, -0.2, "14 Ta at 2.74–3.29 Å", 0.04, "between the dislocations"], [-1.5, 2.1, 9.8, "10 Ta at 2.57–3.21 Å", -0.55]]}, "structures_in_PBEsol": {"about": "Of the main states. Atoms are given in Å from the guest, with z along the line, and at the core y normal to {110}. The crystal's nearest neighbours are 2.84 Å apart. A Löwdin charge depends on its basis, and suits only a comparison of the two places.", "clean_core": {"atoms_unlike_the_crystal's_by_common_neighbour_analysis_in_2.84_ang_of_line": {"other": 4}}, "at_the_core": {"ang_from_the_core's_middle": 1.5, "side": "the extra half-plane's (compressed)", "clean_site's_Voronoi_volume_percent_over_the_crystal's": -4.4, "nearest_atoms": "9 Ta at 2.43–3.02 Å", "ang_off_its_site": 0.26, "host_atoms_that_moved_over_0.3_bonds": 0, "Lowdin_charge_e": 0.41, "moment_added_to_the_cell_muB": 0.0, "atoms": ["Co 0.00 0.00 0.00", "Ta 2.24 0.33 0.90", "Ta -2.24 0.43 -0.85", "Ta -1.26 -2.05 0.98", "Ta 1.22 -2.12 -0.94", "Ta 0.03 0.18 2.76", "Ta 0.04 0.18 -2.83", "Ta -0.23 2.59 1.25", "Ta 2.38 0.31 -1.84", "Ta -0.14 2.62 -1.50", "Ta -2.37 0.44 1.92", "Ta -1.31 -2.11 -1.86", "Ta 1.28 -2.18 1.89", "Ta 2.90 2.77 -0.33", "Ta -3.79 -1.88 0.08", "Ta -3.14 2.84 0.26"]}, "in_the_perfect_crystal": {"nearest_atoms": "14 Ta at 2.77–3.29 Å", "ang_off_its_site": 0.0, "host_atoms_that_moved_over_0.3_bonds": 0, "Lowdin_charge_e": 0.42, "moment_added_to_the_cell_muB": 0.0, "atoms": ["Co 0.00 0.00 0.00", "Ta -1.31 2.26 0.93", "Ta -1.31 -2.26 0.93", "Ta 1.31 -2.26 -0.93", "Ta 1.31 2.26 -0.93", "Ta 2.61 0.00 0.93", "Ta -2.61 0.00 -0.93", "Ta 0.00 0.00 2.79", "Ta 0.00 0.00 -2.80", "Ta 1.34 2.32 1.90", "Ta -1.34 -2.32 -1.90", "Ta 1.34 -2.32 1.90", "Ta -1.34 2.32 -1.91", "Ta -2.68 0.00 1.91", "Ta 2.68 0.00 -1.91"]}}, "run_times": ["PBEsol relaxation of the host alone in the dipole's cell, with a search for lower electronic states, in our DFT code (414 atoms): 94 s on one H200.", "a search of a defect's sites and shapes, with the learned potential PET-OMat, 2 runs (216 to 414 atoms): 66 to 70 s each on 16 vCPUs (AMD EPYC, Intel Xeon).", "PBEsol relaxation of the defect in the dipole's cell, with a search for lower electronic states, in our DFT code, 5 runs (414 atoms): 77 to 92 s each on one H100.", "PBEsol single point of the host alone in the dipole's cell, on a finer mesh, in our DFT code (414 atoms): 33 s on one H200.", "PBEsol single point of the defect in the dipole's cell, on a finer mesh, in our DFT code, 2 runs (414 atoms): 32 s each on one H100.", "r²SCAN single point of the defect in the dipole's cell, with a search for lower electronic states, in our DFT code (414 atoms): 103 s on one H100.", "r²SCAN single point of the host alone in the dipole's cell, with a search for lower electronic states, in our DFT code (414 atoms): 128 s on one H100.", "RPBE single point of the defect in the dipole's cell, with a search for lower electronic states, in our DFT code (414 atoms): 55 s on one H100.", "RPBE single point of the host alone in the dipole's cell, with a search for lower electronic states, in our DFT code (414 atoms): 69 s on one H200.", "PBEsol relaxation of the host alone in the perfect supercell, with a search for lower electronic states, in our DFT code (216 atoms): 680 s on 16 vCPUs (AMD EPYC).", "PBEsol relaxation of the defect in the perfect supercell, with a search for lower electronic states, in our DFT code (216 atoms): 28 s on one H100.", "PBEsol single point of the host alone in the perfect supercell, on a finer mesh, in our DFT code (216 atoms): 20 s on one H200.", "PBEsol single point of the defect in the perfect supercell, on a finer mesh, in our DFT code (216 atoms): 19 s on one H100.", "r²SCAN single point of the defect in the perfect supercell, with a search for lower electronic states, in our DFT code (216 atoms): 26 s on one H100.", "r²SCAN single point of the host alone in the perfect supercell, with a search for lower electronic states, in our DFT code (216 atoms): 1,587 s on 16 vCPUs (AMD EPYC).", "RPBE single point of the defect in the perfect supercell, with a search for lower electronic states, in our DFT code (216 atoms): 28 s on one H100.", "RPBE single point of the host alone in the perfect supercell, with a search for lower electronic states, in our DFT code (216 atoms): 688 s on 16 vCPUs (AMD EPYC)."]}